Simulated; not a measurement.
{"formula": "SrTi4(AsO4)6", "space_group": "R-3", "property": "phonon spectrum", "method": {"name": "harmonic phonons by finite displacements in r²SCAN", "program": "The DFT code for the forces and phonopy 4.13 for the interpolation, with our own scripts for the force constants and sums", "known_error": "In our tests of r²SCAN on insulators without moments, the highest optical frequency at Γ, without any longitudinal shift, was typically 1.3% from the measured one (91 crystals) and the entropy at 298 K 1.2% (62), with nine in ten within about 6 and 4%, but one soft polar mode was 30% too low."}, "notes": ["The force constants are from frozen waves at 4 distinct wavevectors, on a superlattice that is at least 17 Å across.", "The LO–TO splitting is from Born charges and ε∞ found by perturbation theory with r²SCAN.", "The optical frequencies at Γ are without the shift of the longitudinal modes.", "The sums over the modes are given whether or not the crystal survives to each temperature, and leave out anharmonicity and thermal expansion.", "An instability between the calculated wavevectors could be missed, as could a weak one to a uniform strain.", "The Debye temperature is that of a Debye spectrum with the same mean frequency, and can lie far from the usual one, which rests on the sound waves.", "The dispersion's lines are in the reciprocal axes of the conventional cell, and run from Γ up to the wave that doubles the primitive cell. A point with * is interpolated, which is least sure for the lowest branches, and can make a real mode imaginary. At ζ = 0 the longitudinal modes have their shift for that direction. Only the lowest and the highest modes are listed, and … stands for the rest.", "Wavevectors q are in the reciprocal axes of the conventional cell.", "The remaining notes are on the crystal's structure and ground state.", "In a wide-gap oxide of Ti, V, Nb, Ta, Mo or W, the gap in r²SCAN is typically 0 to 15% below the measured edge of absorption, by our tests."], "structure": {"cell": {"a": 8.558, "c": 23.295}, "sites": [["Sr", "3a", 0, 0, 0], ["Ti", "6c", 0, 0, 0.1465], ["Ti", "6c", 0, 0, 0.3551], ["As", "18f", 0.002, 0.2814, 0.748], ["O", "18f", 0.0138, 0.821, 0.1889], ["O", "18f", 0.0237, 0.1866, 0.0883], ["O", "18f", 0.087, 0.2161, 0.399], ["O", "18f", 0.0934, 0.2154, 0.6962]], "relaxed_in": "r²SCAN", "starting_structure": "a guess, made by putting other elements into another crystal's structure, and relaxing or resizing it with learned potentials"}, "values": {"has_imaginary_modes": false, "highest_frequency_cm-1": 1031, "optical_frequencies_at_gamma_cm-1": [51, 51, 73, 73, 96, 96, 109, 122, 129, 129, 129, 133, 133, 134, 143, 143, 153, 166, 166, 173, 185, 196, 196, 199, 210, 210, 223, 227, 227, 240, 251, 251, 254, 255, 255, 262, 269, 269, 280, 280, 289, 291, 291, 296, 316, 321, 321, 321, 321, 336, 348, 348, 358, 366, 366, 370, 370, 381, 388, 388, 395, 400, 402, 402, 423, 432, 432, 436, 455, 463, 464, 482, 482, 493, 493, 510, 510, 540, 787, 787, 788, 788, 796, 796, 800, 800, 809, 809, 821, 821, 822, 822, 827, 918, 922, 922, 923, 923, 953, 984, 992, 1002], "highest_longitudinal_frequency_at_gamma_cm-1": 1031, "frequencies_at_zone_boundary_cm-1": {"q = (0, 1/2, 1)": [26, 45, 54, 68, 69, 81, 82, 95, 96, 104, 107, 109, 111, 116, 123, 130, 134, 138, 154, 158, 164, 168, 172, 179, 206, 208, 211, 212, 221, 227, 231, 236, 238, 241, 244, 251, 254, 259, 259, 260, 274, 280, 283, 288, 288, 302, 306, 309, 315, 316, 320, 330, 330, 338, 350, 354, 356, 370, 372, 379, 384, 392, 394, 400, 405, 414, 421, 430, 438, 444, 447, 453, 461, 467, 472, 481, 491, 501, 518, 529, 540, 784, 785, 787, 788, 797, 799, 802, 810, 813, 813, 816, 821, 824, 827, 913, 913, 920, 920, 933, 936, 971, 982, 993, 1011], "q = (1/2, 0, 1/2)": [29, 39, 68, 69, 71, 84, 85, 88, 92, 94, 108, 109, 120, 126, 131, 136, 142, 151, 159, 162, 164, 172, 172, 173, 183, 196, 196, 213, 215, 220, 227, 235, 236, 248, 251, 252, 254, 262, 270, 272, 277, 278, 279, 287, 291, 303, 307, 308, 311, 317, 321, 326, 342, 342, 346, 354, 356, 370, 380, 381, 385, 387, 394, 397, 402, 414, 416, 425, 430, 443, 446, 462, 468, 480, 480, 493, 495, 503, 506, 520, 538, 787, 789, 792, 793, 796, 798, 799, 803, 809, 816, 817, 822, 823, 827, 909, 918, 922, 925, 931, 939, 972, 982, 998, 1000], "q = (0, 0, 3/2)": [30, 30, 56, 56, 86, 86, 93, 94, 96, 96, 105, 105, 130, 130, 133, 133, 138, 139, 156, 156, 167, 174, 176, 176, 189, 189, 202, 215, 216, 216, 226, 226, 242, 246, 248, 248, 249, 249, 265, 265, 284, 288, 288, 291, 291, 297, 299, 311, 311, 318, 333, 333, 336, 336, 353, 358, 358, 361, 361, 369, 394, 400, 400, 408, 408, 420, 422, 429, 431, 456, 456, 459, 461, 461, 467, 504, 504, 507, 507, 529, 532, 786, 786, 788, 788, 798, 799, 799, 809, 809, 817, 817, 819, 826, 826, 914, 919, 919, 926, 926, 926, 963, 979, 988, 1031]}, "dispersion_cm-1": {"(ζ, 0, 0)": {"ζ = 0": [0, 0, 0, 51, 58, 73, 73, 96, 98, 109, 122, 129, 129, 129, 133, 133, 134, 143, 147, 153, "…", 953, 968, 984, 992, 1002], "ζ = 3/4*": [26, 40, 53, 64, 69, 80, 86, 95, 98, 101, 110, 114, 120, 125, 130, "…", 932, 965, 984, 988, 1021], "ζ = 3/2": [26, 45, 54, 68, 69, 81, 82, 95, 96, 104, 107, 109, 111, 116, 123, "…", 936, 971, 982, 993, 1011]}, "(ζ, ζ, 0)": {"ζ = 0": [0, 0, 0, 51, 58, 73, 73, 96, 98, 109, 122, 129, 129, 129, 133, 133, 134, 143, 147, 153, "…", 953, 968, 984, 992, 1002], "ζ = 1/3*": [39, 45, 54, 64, 72, 80, 84, 91, 94, 99, 102, 111, 116, 119, 130, "…", 939, 975, 979, 995, 1005], "ζ = 1/2": [26, 45, 54, 68, 69, 81, 82, 95, 96, 104, 107, 109, 111, 116, 123, "…", 936, 971, 982, 993, 1011]}, "(0, 0, ζ)": {"ζ = 0": [0, 0, 0, 51, 51, 73, 73, 96, 96, 109, 122, 129, 129, 129, 133, 133, 134, 143, 143, 153, 166, 166, 174, 185, "…", 923, 923, 953, 986, 992, 1031], "ζ = 3/4*": [34, 34, 46, 46, 59, 73, 73, 99, 99, 104, 120, 120, 122, 129, 132, 132, 139, 144, 147, 147, 171, 171, 172, "…", 925, 925, 957, 986, 987, 1031], "ζ = 3/2": [30, 30, 56, 56, 86, 86, 93, 94, 96, 96, 105, 105, 130, 130, 133, 133, 138, 139, 156, 156, 167, 174, "…", 926, 963, 979, 988, 1031]}}, "density_of_states": {"bin_width_cm-1": 100, "percent_of_modes": [9, 15, 19, 17, 13, 4, 0, 6, 7, 9, 1]}, "mean_frequency_cm-1": 411, "mean_frequency_by_element_cm-1": {"Sr": 107, "Ti": 320, "As": 332, "O": 459}, "debye_temperature_of_the_mean_frequency_K": 789, "widest_gap_cm-1": 241, "branch_groups": [{"branches": 81, "range_cm-1": [0, 542], "kinetic_energy_percent": {"O": 63, "As": 19, "Ti": 15}}, {"branches": 14, "range_cm-1": [783, 828], "kinetic_energy_percent": {"O": 84, "As": 16}}, {"branches": 10, "range_cm-1": [909, 1031], "kinetic_energy_percent": {"O": 93}}], "zero_point_energy_meV_per_atom": 76.5, "vibrational_free_energy_meV_per_atom": {"50 K": 76, "100 K": 75, "200 K": 65, "298 K": 49, "600 K": -34, "1000 K": -198}, "vibrational_entropy_J_per_K_mol_atoms": {"50 K": 1.6, "100 K": 5.1, "200 K": 12.5, "298 K": 18.9, "600 K": 33.2, "1000 K": 45.1}, "isochoric_heat_capacity_J_per_K_mol_atoms": {"50 K": 3.0, "100 K": 7.5, "200 K": 14.1, "298 K": 17.9, "600 K": 22.4, "1000 K": 23.9}, "isochoric_specific_heat_at_298_K_J_per_g_K": 0.562, "mean_on_site_force_constant_N_per_m": {"Sr": 96, "Ti": 359, "As": 774, "O": 276}, "rms_displacement_along_one_axis_at_298_K_Å": {"Sr": 0.169, "Ti": 0.076, "As": 0.076, "O": 0.115}, "rms_displacement_along_one_axis_at_0_K_Å": {"Sr": 0.055, "Ti": 0.04, "As": 0.036, "O": 0.062}, "rms_displacement_by_axis_at_298_K_Å": {"Sr": {"c": 0.069, "perpendicular to c": 0.202}, "Ti": {"c": 0.07, "perpendicular to c": 0.078}, "As": {"c": 0.079, "perpendicular to c": 0.075}, "O": {"c": 0.117, "perpendicular to c": 0.113}}}, "ground_state": {"method": "r²SCAN", "program": "dft", "energy_above_hull_meV_per_atom": 0, "magnetic_order": "none"}, "notes_on_the_results": {"notes": ["The zone's boundary is listed only where a wave doubles the cell. The softest mode there has 54% of its kinetic energy on Sr and 34% on O, and moves the atoms mostly perpendicular to c. Sr moves furthest."]}, "run_times": {"this_property": ["r²SCAN single point (35 atoms, 32 k-points): 26 s on 4 vCPUs (AMD EPYC).", "r²SCAN single point, 163 runs: from 12 s (35 atoms, 32 k-points) to 47 s (70 atoms, 16 k-points) on 16 vCPUs, summing to 80 min.", "r²SCAN DFPT permittivity and Born charges with their ground state (35 atoms, 25 k-points, further k-points of its own for the field's response): 32 s on 16 vCPUs (AMD EPYC).", "phonopy, phonon spectrum and thermal properties from given force constants (35 atoms): 15 s on 4 vCPUs (AMD EPYC).", "phonopy, phonon density of states from given force constants (35 atoms): 7 s on 4 vCPUs (AMD EPYC).", "phonopy, phonon dispersion from given force constants (35 atoms): 2 s on 4 vCPUs (AMD EPYC).", "Together these used 21 vCPU-hours."]}}